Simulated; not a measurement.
{"series": "Single impacts of Ar on GaN(0001), with three Cl for every four top Ga atoms, along the normal, aimed at a point 0.1 Å from the highest atom, which is Cl", "what_changes": "the impact's energy", "about": "These values are gathered from the members' own records, and the series may have further members that aren't given here. A pair of members is compared in the methods that have both. The methods disagree on it if two put it in opposite orders, each by more than any stated margin, and it's otherwise too close to tell if one is within that margin. Signs are counted likewise. A percentage is null where the mean size is within the margin. Agreement between methods doesn't show that they're right.", "quantities": [{"quantity": "the share of its energy that the projectile takes away, in %", "methods_and_checks": ["Each value is from one trajectory of a neutral atom into a slab at rest, by Born–Oppenheimer dynamics in VASP in the functional that is named. It hasn't been checked against measurements. The periodic cells are small, which can change what leaves and the damage. Such cells were tested against much larger ones with Ar, on a learned potential. Where either cell lost an atom off its top, both lost as many in about 70%. The counts of broken bonds differed by 28% of their mean. Bonds are judged by distance."], "members": [{"member": "15 eV", "note": "In r²SCAN: The Ar is reflected, and keeps 2.03 eV (13.6% of its energy). Nothing else leaves within 337 fs. Its own record lists a doubt.", "r²SCAN": 13.6, "PBEsol": 11.8, "RPBE": 13.1}, {"member": "25 eV", "note": "In r²SCAN: The Ar is reflected, and keeps 2.32 eV (9.3% of its energy). Nothing else leaves within 500 fs. Its own record lists a doubt.", "r²SCAN": 9.3}, {"member": "35 eV", "note": "In r²SCAN: The Ar is reflected, and keeps 2.35 eV (6.7% of its energy). Nothing else leaves within 540 fs. Its own record lists a doubt.", "r²SCAN": 6.7}, {"member": "50 eV", "note": "In r²SCAN: The Ar is reflected, and keeps 2.20 eV (4.4% of its energy). Knocked off the top: Cl. Its own record lists a doubt.", "r²SCAN": 4.4}]}, {"quantity": "the projectile's greatest depth beneath the host's highest atom, in Å", "methods_and_checks": ["Each value is from one trajectory of a neutral atom into a slab at rest, by Born–Oppenheimer dynamics in VASP in the functional that is named. It hasn't been checked against measurements."], "members": [{"member": "15 eV", "note": "Its own record lists a doubt.", "r²SCAN": -3.47, "PBEsol": -3.46, "RPBE": -3.52}, {"member": "25 eV", "note": "Its own record lists a doubt.", "r²SCAN": -3.25}, {"member": "35 eV", "note": "Its own record lists a doubt.", "r²SCAN": -3.11}, {"member": "50 eV", "note": "Its own record lists a doubt.", "r²SCAN": -2.98}]}, {"quantity": "the greatest kinetic energy of any of the slab's atoms, in eV", "methods_and_checks": ["Each value is from one trajectory of a neutral atom into a slab at rest, by Born–Oppenheimer dynamics in VASP in the functional that is named. It hasn't been checked against measurements."], "members": [{"member": "15 eV", "note": "Its own record lists a doubt.", "r²SCAN": 8.68, "PBEsol": 8.61, "RPBE": 8.44}, {"member": "25 eV", "note": "Its own record lists a doubt.", "r²SCAN": 14.9}, {"member": "35 eV", "note": "Its own record lists a doubt.", "r²SCAN": 20.64}, {"member": "50 eV", "note": "Its own record lists a doubt.", "r²SCAN": 28.83}]}, {"quantity": "the potential energy at the step with the greatest force on the projectile, in eV", "methods_and_checks": ["Single points in VASP on structures from one r²SCAN trajectory for each member, counted from the slab at rest and the projectile far away. All the methods share those structures, and what an impact leaves is partly chance, so their agreement doesn't make a jump between members a trend. No such energy has been checked against a measurement."], "members": [{"member": "15 eV", "note": "Its own record lists a doubt.", "r²SCAN": 8.45, "r²SCAN+rVV10": 8.33, "PBEsol": 7.8, "RPBE": 8.6}, {"member": "25 eV", "note": "Its own record lists a doubt.", "r²SCAN": 13.47, "r²SCAN+rVV10": 13.34, "PBEsol": 12.57, "RPBE": 13.51}, {"member": "35 eV", "note": "Its own record lists a doubt.", "r²SCAN": 18.65, "r²SCAN+rVV10": 18.5, "PBEsol": 17.56, "RPBE": 18.63}, {"member": "50 eV", "note": "Its own record lists a doubt.", "r²SCAN": 26.23, "r²SCAN+rVV10": 26.06, "PBEsol": 24.95, "RPBE": 26.18}], "agreement": {"margin": 0.2, "all methods": {"on_each_member's_sign": {"agree": 4, "disagree": 0}, "on_each_pair's_order": {"agree": 6, "disagree": 0}}, "r²SCAN+rVV10 against r²SCAN": {"on_each_member's_sign": {"agree": 4, "disagree": 0}, "on_each_pair's_order": {"agree": 6, "disagree": 0}, "mean_difference": -0.143, "mean_absolute_difference_as_percent_of_the_mean_size": 0.9, "mean_absolute_difference_in_changes_between_members_as_percent_of_their_mean_size": 0.3}, "PBEsol against r²SCAN": {"on_each_member's_sign": {"agree": 4, "disagree": 0}, "on_each_pair's_order": {"agree": 6, "disagree": 0}, "mean_difference": -0.98, "mean_absolute_difference_as_percent_of_the_mean_size": 5.9, "mean_absolute_difference_in_changes_between_members_as_percent_of_their_mean_size": 3.6}, "RPBE against r²SCAN": {"on_each_member's_sign": {"agree": 4, "disagree": 0}, "on_each_pair's_order": {"agree": 6, "disagree": 0}, "mean_difference": 0.03, "mean_absolute_difference_as_percent_of_the_mean_size": 0.4, "mean_absolute_difference_in_changes_between_members_as_percent_of_their_mean_size": 1.1}}}]}